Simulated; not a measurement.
{"material": "I4₁/amd LuVO₄(100) on Fm-3m HfO₂(111)", "family": "junctions of semiconductors and insulators", "design": {"substrate": "HfO2 Fm-3m", "film": "LuVO4", "fit": 1}, "method": "One abrupt interface between two stoichiometric slabs in vacuum, at 0 K, with the film strained to the substrate. Indices are on the axes of each space group's standard setting. Each crystal was relaxed beforehand in r²SCAN+rVV10 in VASP. The learned potential PET-MAD ranked its faces and endings, and with D3 chose the arrangement, and but for magnetic metals and some other magnets set the film's thinning and inner displacements and each slab's far face, which DFT holds as they are. r²SCAN+rVV10 in our DFT code (PAW, 480 eV, dipole correction) relaxed up to 6 Å on each side of the interface, and the same atoms of each slab alone, for up to three pairs of endings. The values are those of the pair with the highest work of separation less the cost of its two cuts, which is the potential's less what the bare slabs gain in DFT. Band edges are those of the unstrained bulk crystals in HSE06, plus any spin–orbit shift from r²SCAN in VASP, lined up by the atoms' potentials in each slab's middle, and followed to the interface along any field there.", "check_against_measurements": {"summary": "The valence offsets were compared with published measurements on 103 pairs, whatever face was measured, and the conduction offsets on 40, many of them derived from measured gaps. They were 0.91 and 0.93 eV off (root mean square). Half of the valence offsets were within 0.38 eV, but 19 missed by over 1 eV, and the worst by 3.9 eV. Sorted afterwards, those with a face that is said to be made neutral by a partly filled plane, or with a warning of a field, did no better than predicting no change, and those with a gap of over 6 eV were about 1.2 eV off. The work and the dipole are unchecked. About a fifth of the library was added after this comparison: most of its magnets, ordered alloys and semimetals, every crystal of over 24 atoms, and those with Pr, Nd or a noble gas.", "properties": {"valence offset": {"bar": "missed, with a mean error in a change of 0.92 eV, against a bar of 0.35 and 1.76 for predicting no change", "least_change_taken_as_resolved": "0.95 eV"}, "conduction offset": {"bar": "missed, with a mean error in a change of 0.70 eV, against a bar of 0.35 and 1.42 for predicting no change", "least_change_taken_as_resolved": "0.95 eV"}}}, "known_limit": "Where our DFT code holds a lanthanide's 4f shell in the core, it uses pslibrary's PAW files with an added f projector. That projector was set by agreement with VASP, so a repeat in VASP isn't wholly independent. Our DFT code often warns that a k-mesh, which is shifted off Γ, lacks the crystal's symmetry. For 107 bulk crystals with that warning, the HSE06 gaps were within 0.1 eV of VASP's. Its effect on the slabs is untested.", "warnings": ["The 4f electrons of Lu are held in the core, as for a trivalent atom, by pslibrary's PAW files with an added f projector that was set by agreement with VASP.", "Nothing tests how far the two crystals would react in time, or whether this interface could be grown. Other faces, endings or oxygen contents can give very different values."], "substrate": {"formula": "HfO2", "space_group": "Fm-3m", "lattice_lengths_A": [5.038, 5.038, 5.038], "face": "(111)", "cells_in_the_ending": 1, "outer_planes_before_relaxing": "O, Hf at 0.7 Å, O at 1.5 Å, O at 2.9 Å", "on_the_relaxed_bare_face": "each element's outermost atom lies at a depth of 0.0 Å for O and 0.8 Å for Hf", "hse06_gap_eV": 5.43, "r2scan_rvv10_gap_without_spin_orbit_coupling_eV": 4.29, "spin_orbit_coupling_included": true, "bare_ionisation_energy_eV": 7.87, "bare_electron_affinity_eV": 2.44}, "film": {"formula": "LuVO4", "space_group": "I4_1/amd", "lattice_lengths_A": [6.945, 6.945, 6.195], "face": "(100)", "cells_in_the_ending": 1, "outer_planes_before_relaxing": "O₂, Lu₂V₂O₄ at 1.3 Å, O₂ at 2.6 Å", "on_the_relaxed_bare_face": "each element's outermost atom lies at a depth of 0.0 Å for O, 1.2 Å for V and 1.3 Å for Lu", "note": "The lattice lengths are the unstrained crystal's, and the bare levels the strained film's.", "hse06_gap_eV": 4.42, "r2scan_rvv10_gap_without_spin_orbit_coupling_eV": 3.26, "spin_orbit_coupling_included": true, "bare_ionisation_energy_eV": 8.7, "bare_electron_affinity_eV": 4.28}, "fit": "1 cell of LuVO₄(100) on 4 of HfO₂(111), with [001] along [1-21], in 44.0 Å² and 156 atoms; the film is strained by +2.6% and −0.4% in the plane and −0.2% along its normal", "values": {"valence_offset_eV": -0.39, "conduction_offset_eV": -1.4, "work_of_separation_J_per_m2": 1.28, "shortest_distance_across_A": 2.11, "interface_dipole_eV": 0.44, "alignment": "staggered (type II), with the lower conduction edge in LuVO₄ and the higher valence edge in HfO₂"}, "standard_errors": {}, "definitions": {"valence_offset_eV": "The film's valence edge less the substrate's.", "conduction_offset_eV": "The film's conduction edge less the substrate's.", "work_of_separation_J_per_m2": "The energy to part the interface into two relaxed slabs, with the film still strained.", "shortest_distance_across_A": "The shortest distance between an atom of the substrate and one of the film.", "interface_dipole_eV": "How far joining raises the film's levels against the substrate's, from where a common vacuum level puts them."}, "search": ["the learned potential PET-MAD, with D3's dispersion, relaxed 32 placings, and has a work of separation of 1.23 J/m² for this one", "HfO₂ ends, before relaxing and in one cell of its face, in O, Hf at 0.7 Å, O at 1.5 Å, O at 2.9 Å", "LuVO₄ ends, before relaxing and in one cell of its face, in O₂, Lu₂V₂O₄ at 1.3 Å, O₂ at 2.6 Å"], "other_endings": [], "bonding": "shortest distance across 2.11 Å (O–Hf, the film's atom first); contacts within 1.17 times their covalent radii and 0.7 Å of both atoms' shortest: O–Hf 4.5 per nm² at 2.11–2.14 Å, Lu–O 4.5 per nm² at 2.26–2.29 Å", "structure": {"cell_A": [[0.0, 6.17, 0.0], [-7.125, 0.0, 0.0], [0.0, 0.0, 53.76]], "symbols": "O Hf O O Hf O O Hf O O Hf O O Hf O O Hf O O Hf O O Hf O O Hf O O Hf O O Hf O O Hf O O Hf O O Hf O O Hf O O Hf O O Hf O O Hf O O Hf O O Hf O O Hf O O Hf O O Hf O O Hf O O Hf O O Hf O O Hf O O Hf O O O Lu Lu V V O O O O O O O O Lu Lu V V O O O O O O O O Lu Lu V V O O O O O O O O Lu Lu V V O O O O O O O O Lu Lu V V O O O O O O O O Lu Lu V V O O O O O O", "substrate_atoms": 84, "positions_from_the_learned_potential_A": [[-3.56, 2.06, 6.74], [-3.57, 6.16, 7.54], [-1.78, 1.03, 8.27], [-3.56, 6.17, 9.67], [-1.79, 1.03, 10.42], [-3.56, 2.06, 11.14], [-1.78, 1.03, 12.61], [-3.56, 2.06, 13.34], [-3.56, 0.0, 14.07], [-3.56, 2.06, 15.52], [-3.56, 0.0, 16.25], [-1.78, 1.03, 16.97], [-3.56, 0.0, 18.43], [-1.78, 1.03, 19.16], [-3.56, 2.06, 19.88], [-1.81, 1.05, 21.39], [-3.56, 2.12, 22.04], [-3.56, 6.0, 22.92], [-3.57, 2.06, 24.11], [-3.57, 0.17, 25.02], [-1.84, 1.12, 25.61], [-5.34, 5.14, 6.74], [-5.35, 3.08, 7.54], [-3.56, 4.11, 8.27], [-5.34, 3.08, 9.67], [-3.57, 4.11, 10.42], [-5.34, 5.14, 11.14], [-3.56, 4.11, 12.61], [-5.34, 5.14, 13.34], [-5.34, 3.09, 14.07], [-5.34, 5.14, 15.52], [-5.34, 3.09, 16.25], [-3.56, 4.11, 16.97], [-5.34, 3.09, 18.43], [-3.56, 4.11, 19.16], [-5.34, 5.14, 19.88], [-3.56, 4.1, 21.31], [-5.36, 5.14, 22.09], [-5.34, 3.17, 22.82], [-5.47, 5.08, 24.51], [-5.34, 3.06, 24.99], [-3.56, 3.59, 26.09], [-7.12, 2.06, 6.74], [-0.0, 6.16, 7.54], [-5.34, 1.03, 8.27], [-7.12, 6.17, 9.67], [-5.35, 1.03, 10.42], [-0.0, 2.06, 11.14], [-5.34, 1.03, 12.61], [0.0, 2.06, 13.34], [-0.0, 0.0, 14.07], [0.0, 2.06, 15.52], [-0.0, 0.0, 16.25], [-5.34, 1.03, 16.97], [-0.0, 0.0, 18.43], [-5.34, 1.03, 19.16], [0.0, 2.06, 19.88], [-5.31, 1.05, 21.39], [-0.0, 2.07, 22.04], [-7.12, 6.13, 22.8], [-7.12, 2.07, 24.12], [-0.0, 0.22, 25.01], [-5.29, 1.12, 25.62], [-1.78, 5.14, 6.74], [-1.78, 3.08, 7.54], [-7.12, 4.11, 8.27], [-1.78, 3.08, 9.67], [-0.01, 4.11, 10.42], [-1.78, 5.14, 11.14], [-0.0, 4.11, 12.61], [-1.78, 5.14, 13.34], [-1.78, 3.09, 14.07], [-1.78, 5.14, 15.52], [-1.78, 3.09, 16.25], [-0.0, 4.11, 16.97], [-1.78, 3.09, 18.43], [0.0, 4.11, 19.16], [-1.78, 5.14, 19.88], [-0.0, 4.1, 21.32], [-1.77, 5.13, 22.1], [-1.78, 3.16, 22.82], [-1.65, 5.08, 24.5], [-1.79, 3.06, 25.0], [-0.0, 3.32, 26.23], [-0.01, 2.75, 47.02], [-3.57, 3.59, 47.02], [-3.57, 5.44, 45.69], [-0.01, 0.9, 45.69], [-0.01, 3.93, 45.85], [-3.56, 2.41, 45.85], [-1.32, 5.06, 45.89], [-2.26, 1.28, 45.89], [-5.82, 5.06, 45.89], [-4.88, 1.28, 45.88], [-3.56, 3.46, 44.47], [-0.01, 2.88, 44.47], [-3.57, 5.93, 43.57], [-7.12, 0.42, 43.57], [-0.01, 2.4, 42.3], [-3.56, 3.94, 42.3], [-3.58, 0.87, 42.27], [-7.12, 5.48, 42.27], [-4.89, 1.95, 42.28], [-5.81, 4.4, 42.28], [-2.24, 1.93, 42.27], [-1.33, 4.43, 42.27], [-7.08, 0.39, 40.96], [-3.62, 5.95, 40.96], [-0.07, 2.87, 40.13], [-3.5, 3.48, 40.13], [-3.56, 5.47, 38.81], [-0.01, 0.87, 38.81], [-7.12, 3.96, 38.81], [-3.58, 2.39, 38.81], [-1.3, 5.03, 38.8], [-2.27, 1.32, 38.8], [-5.78, 5.03, 38.81], [-4.92, 1.32, 38.82], [-3.51, 3.48, 37.49], [-0.06, 2.87, 37.49], [-3.63, 5.96, 36.66], [-7.06, 0.39, 36.66], [-0.0, 2.39, 35.34], [-3.57, 3.96, 35.35], [-3.55, 0.87, 35.34], [-0.02, 5.47, 35.35], [-4.86, 1.94, 35.34], [-5.83, 4.41, 35.34], [-2.21, 1.94, 35.35], [-1.36, 4.41, 35.35], [-7.08, 0.39, 34.03], [-3.62, 5.95, 34.03], [-0.07, 2.87, 33.2], [-3.5, 3.48, 33.2], [-3.57, 5.46, 31.87], [-0.0, 0.88, 31.87], [-0.01, 3.96, 31.87], [-3.56, 2.39, 31.87], [-1.33, 5.04, 31.85], [-2.24, 1.3, 31.86], [-5.81, 5.02, 31.88], [-4.89, 1.34, 31.89], [-3.56, 3.48, 30.57], [-0.01, 2.86, 30.56], [-3.57, 5.97, 29.72], [-7.11, 0.43, 29.71], [-0.0, 2.41, 28.3], [-3.56, 3.96, 28.33], [-3.56, 0.89, 28.43], [-7.12, 5.43, 28.48], [-4.89, 1.96, 28.39], [-5.78, 4.38, 28.52], [-2.24, 1.96, 28.39], [-1.35, 4.39, 28.52], [-0.0, 0.28, 27.13], [-3.56, 5.94, 27.13]], "relaxed_positions_A": [[-3.56, 2.06, 6.74], [-3.57, 6.16, 7.54], [-1.78, 1.03, 8.27], [-3.56, 6.17, 9.67], [-1.79, 1.03, 10.42], [-3.56, 2.06, 11.14], [-1.78, 1.03, 12.61], [-3.56, 2.06, 13.34], [-3.56, 0.0, 14.07], [-3.56, 2.06, 15.52], [-3.56, 0.0, 16.25], [-1.78, 1.03, 16.97], [-3.56, 0.0, 18.43], [-1.78, 1.03, 19.16], [-3.56, 2.06, 19.88], [-1.81, 1.04, 21.39], [-3.56, 2.12, 22.05], [-3.56, 6.01, 22.92], [-3.57, 2.06, 24.12], [-3.57, 0.16, 25.03], [-1.84, 1.11, 25.6], [-5.34, 5.14, 6.74], [-5.35, 3.08, 7.54], [-3.56, 4.11, 8.27], [-5.34, 3.08, 9.67], [-3.57, 4.11, 10.42], [-5.34, 5.14, 11.14], [-3.56, 4.11, 12.61], [-5.34, 5.14, 13.34], [-5.34, 3.09, 14.07], [-5.34, 5.14, 15.52], [-5.34, 3.09, 16.25], [-3.56, 4.11, 16.97], [-5.34, 3.09, 18.43], [-3.56, 4.11, 19.16], [-5.34, 5.14, 19.88], [-3.56, 4.1, 21.31], [-5.36, 5.14, 22.11], [-5.34, 3.15, 22.82], [-5.48, 5.08, 24.48], [-5.34, 3.06, 25.01], [-3.56, 3.61, 26.09], [-7.12, 2.06, 6.74], [-0.0, 6.16, 7.54], [-5.34, 1.03, 8.27], [-7.12, 6.17, 9.67], [-5.35, 1.03, 10.42], [-0.0, 2.06, 11.14], [-5.34, 1.03, 12.61], [0.0, 2.06, 13.34], [0.0, 0.0, 14.07], [0.0, 2.06, 15.52], [0.0, 0.0, 16.25], [-5.34, 1.03, 16.97], [0.0, 0.0, 18.43], [-5.34, 1.03, 19.16], [0.0, 2.06, 19.88], [-5.31, 1.05, 21.38], [-0.0, 2.07, 22.05], [-7.12, 6.14, 22.79], [-7.12, 2.07, 24.13], [-0.0, 0.23, 25.02], [-5.29, 1.11, 25.61], [-1.78, 5.14, 6.74], [-1.78, 3.08, 7.54], [-7.12, 4.11, 8.27], [-1.78, 3.08, 9.67], [-0.01, 4.11, 10.42], [-1.78, 5.14, 11.14], [0.0, 4.11, 12.61], [-1.78, 5.14, 13.34], [-1.78, 3.09, 14.07], [-1.78, 5.14, 15.52], [-1.78, 3.09, 16.25], [0.0, 4.11, 16.97], [-1.78, 3.09, 18.43], [0.0, 4.11, 19.16], [-1.78, 5.14, 19.88], [-0.0, 4.1, 21.32], [-1.77, 5.13, 22.12], [-1.78, 3.15, 22.82], [-1.64, 5.08, 24.47], [-1.79, 3.06, 25.01], [-0.0, 3.31, 26.24], [-0.01, 2.77, 46.97], [-3.57, 3.6, 46.97], [-3.57, 5.46, 45.65], [-0.0, 0.91, 45.65], [-0.0, 3.95, 45.8], [-3.56, 2.43, 45.8], [-1.31, 5.08, 45.84], [-2.25, 1.3, 45.84], [-5.82, 5.08, 45.84], [-4.88, 1.3, 45.84], [-3.56, 3.48, 44.42], [-0.01, 2.9, 44.42], [-3.57, 5.95, 43.53], [-7.12, 0.44, 43.53], [-0.0, 2.42, 42.26], [-3.56, 3.96, 42.25], [-3.57, 0.89, 42.22], [-7.12, 5.49, 42.22], [-4.89, 1.96, 42.24], [-5.8, 4.41, 42.24], [-2.24, 1.95, 42.22], [-1.33, 4.44, 42.22], [-7.07, 0.41, 40.91], [-3.62, 5.97, 40.91], [-0.07, 2.89, 40.08], [-3.5, 3.49, 40.08], [-3.56, 5.49, 38.76], [-0.01, 0.89, 38.76], [-7.11, 3.98, 38.76], [-3.58, 2.41, 38.76], [-1.3, 5.04, 38.76], [-2.27, 1.34, 38.76], [-5.77, 5.05, 38.77], [-4.92, 1.34, 38.77], [-3.51, 3.5, 37.45], [-0.05, 2.89, 37.45], [-3.63, 5.98, 36.62], [-7.06, 0.41, 36.62], [0.0, 2.4, 35.3], [-3.57, 3.98, 35.3], [-3.55, 0.89, 35.3], [-0.02, 5.49, 35.3], [-4.86, 1.96, 35.29], [-5.83, 4.43, 35.29], [-2.21, 1.96, 35.3], [-1.36, 4.43, 35.3], [-7.07, 0.41, 33.98], [-3.62, 5.97, 33.98], [-0.07, 2.89, 33.15], [-3.5, 3.49, 33.15], [-3.56, 5.48, 31.85], [-0.0, 0.91, 31.85], [-0.01, 3.99, 31.84], [-3.55, 2.4, 31.84], [-1.32, 5.07, 31.82], [-2.24, 1.31, 31.82], [-5.8, 5.05, 31.84], [-4.89, 1.34, 31.85], [-3.56, 3.51, 30.54], [-0.0, 2.88, 30.54], [-3.57, 5.99, 29.7], [-7.11, 0.45, 29.69], [-0.0, 2.43, 28.33], [-3.56, 3.99, 28.34], [-3.56, 0.92, 28.42], [-7.12, 5.44, 28.47], [-4.89, 2.0, 28.36], [-5.78, 4.4, 28.48], [-2.24, 2.0, 28.37], [-1.34, 4.4, 28.49], [-0.0, 0.32, 27.13], [-3.56, 5.95, 27.14]], "largest_force_eV_per_A": 0.069}, "notes_on_the_results": {"warnings": ["In the slab of LuVO₄, the elements' potentials have shifted from the bulk's by amounts that differ by 0.30 eV, and their mean places its edges."]}, "run_times": ["structure search with the learned potential PET-MAD and D3 (156 atoms): 380 s on 16 vCPUs (AMD EPYC).", "r²SCAN+rVV10 potentials and edges of a bulk crystal in our DFT code (3 atoms): 7 s on 16 vCPUs (Intel Xeon).", "HSE06 band edges of a bulk crystal in our DFT code (3 atoms): 8 s on 16 vCPUs (Intel Xeon).", "r²SCAN+rVV10 potentials and edges of a bulk crystal in our DFT code (12 atoms): 6 s on 16 vCPUs (AMD EPYC).", "HSE06 band edges of a bulk crystal in our DFT code (12 atoms): 53 s on 16 vCPUs (AMD EPYC).", "r²SCAN+rVV10 relaxation of a slab in our DFT code, 2 runs (72 to 156 atoms): 181 to 1,862 s each on 16 vCPUs (AMD EPYC).", "r²SCAN+rVV10 single point of a slab in our DFT code, 2 runs (72 to 156 atoms): 204 to 917 s each on 16 vCPUs (AMD EPYC).", "r²SCAN+rVV10 relaxation of a slab in our DFT code (84 atoms): 46 s on 16 vCPUs (AMD EPYC).", "r²SCAN+rVV10 single point of a slab in our DFT code (84 atoms): 36 s on 16 vCPUs (AMD EPYC)."]}